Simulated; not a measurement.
{"material": "P6₃/mmc PdTe(10-11) on Pnnm In₄Te₃(100)", "family": "metals on semiconductors and insulators", "design": {"substrate": "In4Te3", "film": "PdTe", "fit": 1}, "method": "One abrupt interface between two stoichiometric slabs in vacuum, at 0 K, with the film strained to the substrate. Indices are on the axes of each space group's standard setting. Each crystal was relaxed beforehand in r²SCAN+rVV10 in VASP. The learned potential PET-MAD ranked its faces and endings, and with D3 chose the arrangement, and but for magnetic metals and some other magnets set the film's thinning and inner displacements and each slab's far face, which DFT holds as they are. r²SCAN+rVV10 in our DFT code (PAW, 480 eV, dipole correction) relaxed up to 6 Å on each side of the interface, and the same atoms of each slab alone, for up to three pairs of endings. The values are those of the pair with the highest work of separation less the cost of its two cuts, which is the potential's less what the bare slabs gain in DFT. Band edges are those of the unstrained bulk crystals in HSE06, plus any spin–orbit shift from r²SCAN in VASP, lined up by the atoms' potentials in each slab's middle, and followed to the interface along any field there.", "check_against_measurements": {"summary": "The barriers were compared with published measurements on 249 pairs, whatever face was measured and with a pair's two barriers related by its measured gap, and were 0.45 eV off for electrons and 0.53 for holes (root mean square), with the largest misses on wide gaps. Their differences between two substrates under one metal beat predicting none, though for electrons only narrowly without the gaps of over 5 eV, but those between two metals on one substrate didn't: they were 0.44 eV off against 0.38, though 70% of those measured at 0.2 eV or more had the right sign. The works were compared with those of 62 pairs, mostly from liquid drops on ceramics or glass and then raised by 28% (the median by which the solid metals' calculated surface energies exceed their liquids' measured surface tensions), and were 0.76 J/m² too high on average, most of all on nitrides, SiC and diamond, and their differences were worse than predicting none (1.04 against 0.54 J/m²). The dipole is unchecked. Where two metals' barriers were calculated to differ by 0.65 eV or more, the measured difference was typically a third of that, so a ranking of metals is the calculation's, and may not hold in real contacts. The 25 electron barriers that were calculated at 0.6 eV or less, with 1.5 eV or more for holes, were 0.5 eV too low on average. About a fifth of the library was added after this comparison: most of its magnets, ordered alloys and semimetals, every crystal of over 24 atoms, and those with Pr, Nd or a noble gas. Eleven electron barriers with those metals, seven of them Cr's, were then 0.77 eV off, or 0.43 without Cr on BN, which was 2.2 eV too low. Three more were stopped unfinished.", "properties": {"electron barrier": {"bar": "missed, with an error in a change of substrate of 0.63 eV, against a bar of 0.40 and 1.31 for predicting no change", "least_change_taken_as_resolved": "0.65 eV"}, "hole barrier": {"bar": "missed, with an error in a change of substrate of 0.80 eV, against a bar of 0.40 and 1.71 for predicting no change", "least_change_taken_as_resolved": "0.8 eV"}}, "failed": {"a barrier's change between two metals on one substrate": "an error of 0.44 eV, against a bar of 0.40 and 0.38 for predicting no change", "work of separation": "an error in a change of 1.04 J/m², against a bar of 0.45 and 0.54 for predicting no change"}}, "known_limit": "Against measurements of liquid metals on crystals with a gap, this method's works of separation did worse than predicting no change. They are those of ideal, clean faces, and can be many times the measured ones, above all on diamond, SiC and nitrides.", "warnings": ["Only those faces of In₄Te₃ that have small cells were tried, so it may have one of lower energy.", "Nothing tests how far the two crystals would react in time, or whether this interface could be grown. Other faces, endings or oxygen contents can give very different values."], "caution": "Some of these results are doubtful; see the notes after them.", "substrate": {"formula": "In4Te3", "space_group": "Pnnm", "lattice_lengths_A": [12.834, 15.778, 4.45], "face": "(100)", "cells_in_the_ending": 1, "outer_planes_before_relaxing": "In, In at 1.0 Å, In₂Te₃ at 1.5 Å", "on_the_relaxed_bare_face": "each element's outermost atom lies at a depth of 0.0 Å for In and 1.8 Å for Te", "hse06_gap_eV": 0.47, "r2scan_rvv10_gap_without_spin_orbit_coupling_eV": 0.36, "spin_orbit_coupling_included": true, "bare_ionisation_energy_eV": 4.41, "bare_electron_affinity_eV": 3.95}, "film": {"formula": "PdTe", "space_group": "P6_3/mmc", "lattice_lengths_A": [4.17, 4.17, 5.708], "face": "(10-11)", "cells_in_the_ending": 1, "outer_planes_before_relaxing": "Pd, PdTe at 1.4 Å, Te at 1.8 Å", "on_the_relaxed_bare_face": "each element's outermost atom lies at a depth of 0.0 Å for Te and 0.9 Å for Pd", "note": "The lattice lengths are the unstrained crystal's, and the bare levels the strained film's.", "bare_work_function_eV": 4.95}, "fit": "5 cells of PdTe(10-11) on 2 of In₄Te₃(100), with [01-1-1] along [001], in 140.4 Å² and 192 atoms; the film is strained by +3.3% and −3.5% in the plane and +0.3% along its normal", "values": {"electron_barrier_eV": 0.33, "hole_barrier_eV": 0.14, "work_of_separation_J_per_m2": 1.09, "shortest_distance_across_A": 2.59, "interface_dipole_eV": 0.68}, "standard_errors": {"electron_barrier_eV": 0.2, "hole_barrier_eV": 0.2, "interface_dipole_eV": 0.2}, "definitions": {"electron_barrier_eV": "The substrate's conduction edge less the Fermi level.", "hole_barrier_eV": "The Fermi level less the substrate's valence edge.", "work_of_separation_J_per_m2": "The energy to part the interface into two relaxed slabs, with the film still strained.", "shortest_distance_across_A": "The shortest distance between an atom of the substrate and one of the film.", "interface_dipole_eV": "How far joining raises the film's levels against the substrate's, from where a common vacuum level puts them.", "standard_errors": "Rough allowances for tied endings, a field in a slab, charge in r²SCAN's bands or a semimetal's gap on the k-mesh. They aren't statistical, and leave out the method's own error."}, "search": ["the learned potential PET-MAD, with D3's dispersion, relaxed 64 placings of 4 pairs of endings, and has a work of separation of 1.07 J/m² for this one", "In₄Te₃ ends, before relaxing and in one cell of its face, in In, In at 1.0 Å, In₂Te₃ at 1.5 Å", "PdTe ends, before relaxing and in one cell of its face, in Pd, PdTe at 1.4 Å, Te at 1.8 Å"], "other_endings": ["in the same DFT with In₄Te₃ ending in In₂Te₃, In at 0.7 Å, In at 1.7 Å, In at 2.3 Å, which ranks 0.19 J/m² behind: electron barrier 0.43 eV, hole barrier 0.04 eV, dipole −0.20 eV and work of separation 0.90 J/m², with a bare ionisation energy of 5.19 eV for In₄Te₃ and Pd–Te nearest across (its joined cell's furthest atom, of In, moved 1.31 Å; less sure, for charge in r²SCAN's own bands, a rearranged joined cell and a rearranged bare slab)", "in the same DFT with PdTe ending in PdTe, Te at 0.5 Å, Pd at 1.8 Å, which ranks 0.40 J/m² behind: electron barrier 0.48 eV, hole barrier −0.01 eV, dipole +0.63 eV and work of separation 0.70 J/m², with a bare work function of 5.06 eV for PdTe and Pd–In nearest across (its joined cell's furthest atom, of In, moved 0.82 Å; less sure, for charge in r²SCAN's own bands and a negative barrier)"], "bonding": "shortest distance across 2.59 Å (Pd–In, the film's atom first); contacts within 1.17 times their covalent radii and 0.7 Å of both atoms' shortest: Pd–In 11.4 per nm² at 2.59–2.95 Å, Pd–Te 2.8 per nm² at 2.62–2.77 Å, Te–In 1.4 per nm² at 3.00–3.23 Å", "structure": {"cell_A": [[-8.9, 0.0, 0.0], [-4.45, -15.778, 0.0], [0.0, 0.0, 50.4]], "symbols": "In In Te Te In Te In In Te In Te Te In In In In Te Te In Te In In Te In Te Te In In In In Te Te In Te In In Te In Te Te In In In In Te Te In Te In In Te In Te Te In In In In Te Te In Te In In Te In Te Te In In In In Te Te In Te In In Te In Te Te In In In In Te Te In Te In In Te In Te Te In In In In Te Te In Te In In Te In Te Te In In Te Pd Te Pd Te Pd Te Pd Te Pd Te Pd Te Pd Te Pd Te Pd Te Pd Te Pd Te Pd Te Pd Te Pd Te Pd Te Pd Te Pd Te Pd Te Pd Te Pd Te Pd Te Pd Te Pd Te Pd Te Pd Te Pd Te Pd Te Pd Te Pd Te Pd Te Pd Te Pd Te Pd Te Pd Te Pd Te Pd Te Pd Te Pd Te Pd Te Pd", "substrate_atoms": 112, "positions_from_the_learned_potential_A": [[-8.9, -12.78, 6.71], [-8.89, -9.0, 8.12], [-6.68, -11.45, 8.49], [-6.67, -5.84, 8.48], [-8.91, -15.32, 8.46], [-6.69, -1.61, 8.58], [-8.9, -3.94, 9.02], [-6.68, -12.33, 11.18], [-8.9, -8.9, 11.22], [-6.68, -7.1, 11.12], [-8.91, -14.22, 11.31], [-8.9, -3.37, 11.78], [-6.68, -0.9, 11.75], [-6.67, -4.99, 12.9], [-6.67, -10.79, 13.55], [-6.67, -14.64, 14.56], [-8.9, -12.22, 14.98], [-8.9, -1.52, 15.02], [-6.67, -8.47, 15.1], [-8.9, -6.68, 15.14], [-6.67, -3.39, 15.22], [-8.9, -11.28, 17.65], [-6.67, -14.57, 17.73], [-8.9, -0.58, 17.77], [-6.67, -9.41, 17.85], [-6.67, -4.33, 17.89], [-8.9, -6.75, 18.31], [-8.9, -2.9, 19.32], [-8.9, -12.88, 19.97], [-8.9, -9.02, 20.98], [-6.67, -11.44, 21.4], [-6.67, -6.37, 21.44], [-8.9, -15.2, 21.52], [-6.67, -1.21, 21.55], [-8.9, -4.5, 21.64], [-6.67, -12.39, 24.07], [-8.9, -9.1, 24.15], [-6.67, -7.31, 24.19], [-8.9, -14.26, 24.26], [-8.9, -3.56, 24.31], [-6.67, -1.13, 24.72], [-6.67, -4.99, 25.74], [-6.67, -10.79, 26.38], [-6.77, -14.46, 27.15], [-8.81, -11.99, 27.98], [-8.89, -1.21, 27.86], [-6.62, -8.52, 28.02], [-8.98, -6.81, 27.71], [-6.84, -3.12, 27.77], [-8.15, -12.35, 31.27], [-6.82, -14.76, 30.18], [-0.1, -0.02, 31.44], [-6.87, -8.78, 30.93], [-6.64, -4.54, 30.23], [-9.08, -6.12, 30.46], [-7.49, -2.33, 31.79], [-4.45, -12.78, 6.71], [-4.44, -9.0, 8.12], [-11.13, -11.45, 8.49], [-2.22, -5.84, 8.48], [-4.46, -15.32, 8.46], [-2.24, -1.61, 8.58], [-4.45, -3.94, 9.02], [-11.13, -12.33, 11.18], [-4.45, -8.9, 11.22], [-2.23, -7.1, 11.12], [-4.46, -14.22, 11.31], [-4.45, -3.37, 11.78], [-2.23, -0.9, 11.75], [-2.22, -4.99, 12.9], [-11.12, -10.79, 13.55], [-11.12, -14.64, 14.56], [-4.45, -12.22, 14.98], [-4.45, -1.52, 15.02], [-11.12, -8.47, 15.1], [-4.45, -6.68, 15.14], [-2.22, -3.39, 15.22], [-4.45, -11.28, 17.65], [-11.12, -14.57, 17.73], [-4.45, -0.58, 17.77], [-11.12, -9.41, 17.85], [-2.22, -4.33, 17.89], [-4.45, -6.75, 18.31], [-4.45, -2.9, 19.32], [-4.45, -12.88, 19.97], [-4.45, -9.02, 20.98], [-11.12, -11.44, 21.4], [-2.22, -6.37, 21.44], [-4.45, -15.2, 21.52], [-2.22, -1.21, 21.55], [-4.45, -4.5, 21.64], [-11.12, -12.39, 24.07], [-4.45, -9.1, 24.15], [-2.22, -7.31, 24.19], [-4.45, -14.26, 24.26], [-4.45, -3.56, 24.31], [-2.22, -1.13, 24.72], [-2.22, -4.99, 25.74], [-11.12, -10.79, 26.38], [-11.18, -14.42, 27.47], [-4.48, -12.12, 27.95], [-4.57, -1.38, 27.89], [-11.21, -8.63, 28.1], [-4.39, -6.68, 28.2], [-2.23, -3.1, 27.79], [-4.22, -11.57, 30.87], [-10.75, -13.9, 30.58], [-4.69, -0.58, 30.7], [-11.05, -9.39, 30.88], [-1.69, -3.44, 30.51], [-4.27, -7.32, 31.24], [-4.27, -3.83, 31.83], [-9.01, -10.66, 43.69], [-11.64, -10.25, 43.2], [-11.59, -12.94, 43.15], [-9.8, -8.44, 41.92], [-11.53, -10.12, 40.51], [-11.55, -13.01, 40.4], [-8.03, -9.6, 40.15], [-9.78, -11.32, 38.83], [-11.57, -13.08, 37.59], [-8.05, -9.58, 37.26], [-10.72, -9.34, 37.09], [-3.6, -11.08, 35.84], [-8.04, -9.63, 34.45], [-10.71, -9.33, 34.27], [-10.69, -12.06, 34.02], [-8.93, -7.72, 32.53], [-6.34, -13.81, 43.69], [-8.97, -13.4, 43.2], [-4.47, -0.32, 43.15], [-7.13, -11.6, 41.92], [-8.86, -13.28, 40.51], [-4.43, -0.38, 40.4], [-5.36, -12.75, 40.15], [-7.11, -14.47, 38.83], [-4.44, -0.4, 37.58], [-5.35, -12.76, 37.33], [-8.01, -12.43, 37.04], [-9.74, -14.12, 35.76], [-5.35, -12.76, 34.33], [-8.04, -12.45, 34.06], [-7.94, -15.31, 33.95], [-6.22, -10.84, 32.51], [-8.12, -1.19, 43.69], [-1.85, -0.78, 43.2], [-1.8, -3.48, 43.15], [-4.46, -14.75, 41.92], [-1.74, -0.66, 40.51], [-1.76, -3.54, 40.4], [-7.14, -0.13, 40.15], [-8.89, -1.85, 38.83], [-1.77, -3.62, 37.58], [-7.12, -0.15, 37.3], [-5.35, -15.59, 37.05], [-2.7, -1.58, 35.82], [-7.01, -0.11, 34.52], [-5.24, -15.59, 34.14], [-0.93, -2.62, 34.01], [-12.42, -13.62, 32.59], [-5.45, -4.35, 43.69], [-8.08, -3.94, 43.2], [-8.03, -6.63, 43.15], [-6.24, -2.13, 41.92], [-7.97, -3.81, 40.51], [-7.99, -6.69, 40.4], [-4.47, -3.28, 40.15], [-6.22, -5.01, 38.83], [-8.03, -6.78, 37.55], [-4.48, -3.22, 37.47], [-7.18, -3.05, 37.15], [-8.97, -4.85, 35.71], [-4.58, -3.53, 34.8], [-7.22, -3.01, 34.42], [-7.2, -5.89, 33.86], [-5.18, -1.6, 33.01], [-2.78, -7.5, 43.69], [-5.41, -7.09, 43.2], [-5.36, -9.79, 43.15], [-3.57, -5.29, 41.92], [-5.3, -6.97, 40.51], [-5.32, -9.85, 40.4], [-10.7, -6.44, 40.15], [-3.55, -8.16, 38.83], [-5.37, -9.92, 37.6], [-1.82, -6.43, 37.32], [-4.51, -6.25, 37.1], [-6.25, -7.82, 35.67], [-10.73, -6.64, 34.38], [-4.5, -6.11, 33.7], [-4.51, -9.12, 34.03], [-2.27, -5.59, 32.01]], "relaxed_positions_A": [[-8.9, -12.78, 6.71], [-8.89, -9.0, 8.12], [-6.68, -11.45, 8.49], [-6.67, -5.84, 8.48], [-8.91, -15.32, 8.46], [-6.69, -1.61, 8.58], [-8.9, -3.94, 9.02], [-6.68, -12.33, 11.18], [-8.9, -8.9, 11.22], [-6.68, -7.1, 11.12], [-8.91, -14.22, 11.31], [-8.9, -3.37, 11.78], [-6.68, -0.9, 11.75], [-6.67, -4.99, 12.9], [-6.67, -10.79, 13.55], [-6.67, -14.64, 14.56], [-8.9, -12.22, 14.98], [-8.9, -1.52, 15.02], [-6.67, -8.47, 15.1], [-8.9, -6.68, 15.14], [-6.67, -3.39, 15.22], [-8.9, -11.28, 17.65], [-6.67, -14.57, 17.73], [-8.9, -0.58, 17.77], [-6.67, -9.41, 17.85], [-6.67, -4.33, 17.89], [-8.9, -6.75, 18.31], [-8.9, -2.9, 19.32], [-8.9, -12.88, 19.97], [-8.9, -9.02, 20.98], [-6.67, -11.44, 21.4], [-6.67, -6.37, 21.44], [-8.9, -15.2, 21.52], [-6.67, -1.21, 21.55], [-8.9, -4.5, 21.64], [-6.67, -12.39, 24.07], [-8.9, -9.1, 24.15], [-6.67, -7.31, 24.19], [-8.9, -14.26, 24.26], [-8.9, -3.56, 24.31], [-6.67, -1.13, 24.72], [-6.67, -4.99, 25.74], [-6.67, -10.79, 26.38], [-6.79, -14.39, 27.13], [-8.81, -11.97, 28.04], [-8.91, -1.19, 27.87], [-6.62, -8.52, 28.04], [-8.98, -6.83, 27.79], [-6.86, -3.1, 27.74], [-8.18, -12.4, 31.33], [-6.83, -14.78, 30.18], [-0.11, -0.02, 31.47], [-6.89, -8.83, 30.99], [-6.65, -4.51, 30.23], [-9.05, -6.14, 30.53], [-7.45, -2.31, 31.84], [-4.45, -12.78, 6.71], [-4.44, -9.0, 8.12], [-11.13, -11.45, 8.49], [-2.22, -5.84, 8.48], [-4.46, -15.32, 8.46], [-2.24, -1.61, 8.58], [-4.45, -3.94, 9.02], [-11.13, -12.33, 11.18], [-4.45, -8.9, 11.22], [-2.23, -7.1, 11.12], [-4.46, -14.22, 11.31], [-4.45, -3.37, 11.78], [-2.23, -0.9, 11.75], [-2.22, -4.99, 12.9], [-11.12, -10.79, 13.55], [-11.12, -14.64, 14.56], [-4.45, -12.22, 14.98], [-4.45, -1.52, 15.02], [-11.12, -8.47, 15.1], [-4.45, -6.68, 15.14], [-2.22, -3.39, 15.22], [-4.45, -11.28, 17.65], [-11.12, -14.57, 17.73], [-4.45, -0.58, 17.77], [-11.12, -9.41, 17.85], [-2.22, -4.33, 17.89], [-4.45, -6.75, 18.31], [-4.45, -2.9, 19.32], [-4.45, -12.88, 19.97], [-4.45, -9.02, 20.98], [-11.12, -11.44, 21.4], [-2.22, -6.37, 21.44], [-4.45, -15.2, 21.52], [-2.22, -1.21, 21.55], [-4.45, -4.5, 21.64], [-11.12, -12.39, 24.07], [-4.45, -9.1, 24.15], [-2.22, -7.31, 24.19], [-4.45, -14.26, 24.26], [-4.45, -3.56, 24.31], [-2.22, -1.13, 24.72], [-2.22, -4.99, 25.74], [-11.12, -10.79, 26.38], [-11.14, -14.37, 27.41], [-4.5, -12.15, 27.99], [-4.59, -1.37, 27.9], [-11.22, -8.65, 28.12], [-4.4, -6.68, 28.3], [-2.23, -3.07, 27.77], [-4.26, -11.58, 30.85], [-10.78, -13.92, 30.57], [-4.7, -0.6, 30.72], [-11.14, -9.44, 30.88], [-1.71, -3.49, 30.5], [-4.3, -7.35, 31.3], [-4.26, -3.85, 31.87], [-8.97, -10.59, 43.74], [-11.6, -10.18, 43.25], [-11.55, -12.88, 43.2], [-9.76, -8.38, 41.97], [-11.49, -10.06, 40.56], [-11.51, -12.94, 40.45], [-7.99, -9.53, 40.19], [-9.74, -11.25, 38.88], [-11.55, -13.05, 37.63], [-8.01, -9.5, 37.3], [-10.7, -9.3, 37.13], [-3.59, -11.11, 35.88], [-8.03, -9.59, 34.52], [-10.73, -9.37, 34.31], [-10.68, -12.08, 34.03], [-8.82, -7.72, 32.63], [-6.3, -13.75, 43.74], [-8.93, -13.34, 43.25], [-4.43, -0.26, 43.2], [-7.09, -11.53, 41.97], [-8.82, -13.21, 40.56], [-4.39, -0.32, 40.45], [-5.32, -12.69, 40.19], [-7.07, -14.41, 38.88], [-4.41, -0.37, 37.62], [-5.32, -12.73, 37.41], [-8.01, -12.41, 37.08], [-9.72, -14.12, 35.78], [-5.37, -12.78, 34.34], [-8.05, -12.46, 34.11], [-7.92, -15.32, 33.97], [-6.22, -10.89, 32.54], [-8.08, -1.12, 43.74], [-1.81, -0.72, 43.25], [-1.76, -3.41, 43.2], [-4.42, -14.69, 41.97], [-1.7, -0.59, 40.56], [-1.72, -3.47, 40.45], [-7.1, -0.06, 40.19], [-8.85, -1.79, 38.88], [-1.75, -3.6, 37.62], [-7.08, -0.09, 37.34], [-5.33, -15.56, 37.08], [-2.67, -1.57, 35.83], [-6.99, -0.13, 34.56], [-5.23, -15.58, 34.17], [-0.91, -2.63, 34.02], [-12.44, -13.58, 32.57], [-5.41, -4.28, 43.74], [-8.04, -3.87, 43.25], [-7.99, -6.57, 43.2], [-6.2, -2.07, 41.97], [-7.93, -3.75, 40.56], [-7.95, -6.63, 40.45], [-4.43, -3.22, 40.19], [-6.18, -4.94, 38.88], [-8.01, -6.73, 37.57], [-4.44, -3.17, 37.5], [-7.15, -2.99, 37.2], [-8.96, -4.86, 35.74], [-4.54, -3.52, 34.84], [-7.2, -3.0, 34.48], [-7.15, -5.81, 33.86], [-5.14, -1.61, 33.06], [-2.74, -7.44, 43.74], [-5.37, -7.03, 43.25], [-5.32, -9.72, 43.2], [-3.53, -5.22, 41.97], [-5.26, -6.9, 40.56], [-5.28, -9.79, 40.45], [-10.66, -6.38, 40.19], [-3.51, -8.1, 38.88], [-5.34, -9.93, 37.67], [-1.79, -6.4, 37.38], [-4.5, -6.23, 37.12], [-6.25, -7.72, 35.64], [-10.71, -6.67, 34.37], [-4.47, -6.12, 33.74], [-4.53, -9.19, 34.09], [-2.27, -5.63, 32.02]], "largest_force_eV_per_A": 0.031}, "notes_on_the_results": {"warnings": ["The Fermi level has reached r²SCAN's own valence band, whose carriers hold it back, so the barriers are less sure. The edges are read just behind the relaxed atoms.", "The joined cell has rearranged, moving an atom of In in In₄Te₃ by 1.6 Å and an atom of Pd in PdTe by 1.4 Å, and another search could end elsewhere.", "Alone, the slab of PdTe has rearranged, moving an atom of Pd by 1.7 Å. Its bare levels are that slab's, and the work is measured against it."]}, "run_times": ["structure search with the learned potential PET-MAD and D3 (192 atoms): 491 s on 16 vCPUs (AMD EPYC).", "r²SCAN+rVV10 potentials and edges of a bulk crystal in our DFT code (28 atoms): 22 s on 16 vCPUs (Intel Xeon).", "HSE06 band edges of a bulk crystal in our DFT code (28 atoms): 15 s on 60 vCPUs (AMD EPYC).", "r²SCAN+rVV10 relaxation of a slab in our DFT code, 7 runs (80 to 192 atoms): 97 to 1,133 s each on 16 vCPUs (AMD EPYC, Intel Xeon).", "r²SCAN+rVV10 single point of a slab in our DFT code, 3 runs (192 atoms): 309 to 443 s each on 60 vCPUs (Intel Xeon).", "r²SCAN+rVV10 single point of a slab in our DFT code, 4 runs (80 to 112 atoms): 122 to 325 s each on 16 vCPUs (Intel Xeon)."]}